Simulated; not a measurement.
{"series": "Thermal ALD from Co(iPr-dad)2 and SiH4 and then H2", "what_changes": "the film or its face", "about": "These values are gathered from the members' own records, and the series may have further members that aren't given here. A pair of members is compared in the methods that have both. The methods disagree on it if two put it in opposite orders, each by more than any stated margin, and it's otherwise too close to tell if one is within that margin. Signs are counted likewise. A percentage is null where the mean size is within the margin. Agreement between methods doesn't show that they're right.", "quantities": [{"quantity": "the lowest temperature at which the film grows, limited or not, in K", "methods_and_checks": ["Our own mean-field simulations of thermal ALD on one face of the film, every 25 °C from 50 to 650 °C, with rate constants from plane-wave DFT: rev-vdW-DF2's structures and vibrations, and each functional's single points. Doses are 10 Pa of the precursor for 2 s and 100 Pa of each co-reactant for 10 s. optB88-vdW is close kin to rev-vdW-DF2, and RPBE has no dispersion, which can give a molecule a false barrier to landing. The model has only the film's own surface and buries free carbon only where a quantity says so, so it can miss the decomposition that ends a real window. It assumes that by-products never return, so that an uphill cycle can run, that a dose of Si or B limits itself, and that just one layer of a compound film can react in a cycle, and mixes freely. It also assumes that H and a co-reactant's own species don't crowd the precursor's, though in DFT's layers they do. Many windows rest on that, so a note gives rev-vdW-DF2's value with shared crowding where it differs. Each cycle has its own list of steps, whose choice can change a carbon-bearing precursor's growth hundreds of times, and decide whether there is any. A full layer can jam, since a step's products need their whole size in it, which can give a false lack of growth. Growth can be very sensitive to those sizes: making one residue 7% smaller cut one cycle's a hundredfold, and giving fragments that differ only in H their own sizes, in place of one, moved some onsets by over 200 K, in several functionals alike. Growth counts as the film's where it's near its composition, the precursor doesn't go on depositing with its residues, and no one foreign solid stays favoured, with over one atom a nm² of its foreign elements on the face, through all the doses (in unlimited growth, the precursor's) of the last cycle, or of most of the last ones where they swing. One usually is after some dose, so a real film may be impure. Growth doesn't count as self-limited where a longer dose of the precursor, or of a co-reactant with Al or Zn, was found to raise the deposit steeply, to several layers. All four functionals put every checked deposition from a halide, a carbonyl or RuO4 too far uphill, by about half of its enthalpy's mean size, so a lack of growth, or etching, may be false even where they agree. This model missed our pass mark against published processes (70% of each outcome right, and temperatures within 50 K, better than guessing their median and 75% in order). So did an earlier version, whose cases guided its changes. It ran at its own doses, on flat faces, and is fitted to no case, but wasn't built blind to any. Growth counted, self-limited or not, at any temperature that the paper tried, unless one foreign solid stayed favoured. The figures are rev-vdW-DF2's. Its new cases are too few for a pass. Of 6 processes that grew the metal, it grew it in 3, but all of those are just old cases with one more dose. In 6 that grew an oxide or a nitride, it grew no metal, but nothing else either. For 7 precursors, its temperatures of decomposition were a mean 219 K from the published ones (42% of the absolute temperature; +162 K with its sign), or 120 K (23%; +40 K) if their carbon can become graphite, against 85 K for guessing their median. Many of the published ones are only upper bounds, and one is disputed. On the old cases, which are no test of the changes, it grew the metal in 19 of the 24 that did (RPBE in 4, and rev-vdW-DF2 in 2 if every adsorbate crowds every other), and wrongly in 3 of the 11 that didn't. It was off by 78 K (16%; +58 K) in 18 lowest reported temperatures of growth, against 47 K for guessing, and by 267 K (50%; +255 K) in 8 of decomposition, or 126 K (24%; +37 K) with graphite, against 86 K. Temperatures outside 50 to 650 °C count as those ends, and without graphite 9 of the 15 precursors didn't decompose below 650 °C. Most of the processes that grew the metal burn the ligands of Ru, Rh or Ir, and none confirms the model's growth from a chloride, or of a silicide or an aluminide. The model also missed our pass mark on published processes for Co, Cu, Ni, Pt, W and four nitrides, with no silicide or aluminide among them. They were listed beforehand, but the model was then changed after runs on closely related cycles, and a few weren't calculated. In rev-vdW-DF2 it grew the metal in 13 of 15 that did (7 if every adsorbate crowds every other, and 4 in RPBE), though two of those were only a Cu precursor's own decomposition. The count stayed at 13 until more of nitrogen's steps were added, which made it 14, but that came after these results had been seen, so the gain is no test. It grew the metal in just 2 of 12 more that had been set aside as poorer tests. It grew a conducting nitride in 2 of 10 that did, and only from 450 °C. Of 28 that gave an oxide, another nitride or nothing, it wrongly grew the conductor in 11 (4 with that crowding), and nothing in 14. With O₂ or O₃ as the only co-reactant, all 12 processes of Co, Cu, Ni and W really gave oxides, but it gave the metal in 7. It was off by a mean 122 K (23% of the absolute temperature; +89 K with its sign) in 11 lowest reported temperatures of growth, most of all on the nitrides, against 79 K for guessing their median. In 11 temperatures of decomposition, many only bounds and none on Cu or Ni, it was off by 264 K (51%; +264 K), or 135 K (26%; +84 K) with graphite, against 66 K. Those figures count as 650 °C the 2 that didn't grow below that, and the 7 that didn't decompose (1 with graphite)."], "members": [{"member": "CoSi(100)", "note": "None up to 923 K in rev-vdW-DF2, r²SCAN+rVV10, optB88-vdW and RPBE. At 650 °C in optB88-vdW the deposit rises in step with the precursor's dose, though the precursor alone deposits almost nothing. That run has only the shared steps, and may crowd the precursor's own O, N or Si differently, so either result may be false. The precursor's carbon has no sink in the model's main runs, so any that stays shuts the face, and limits the growth by assumption. A lack of deposition by the precursor alone, or a window's upper end, is therefore no sign that it's stable. In the other limit, if its carbon can also become graphite with no barrier, which may be too easy, the precursor alone first goes on depositing at 275 °C in rev-vdW-DF2. Only bare C atoms and chains become graphite, so any other fragments can jam the face, and delay that by over 100 K. Growth counts as self-limited at 575 to 625 °C in optB88-vdW, but may not be saturated, since at up to 100 K less the deposit rises steeply with a longer dose."}, {"member": "CoSi₂(110)", "note": "None up to 923 K in RPBE. With shared crowding, none. The cycles already deposit from 698 K in rev-vdW-DF2 (solid SiC), 698 K in r²SCAN+rVV10 (solid SiC) and 723 K in optB88-vdW (solid SiC), and only the favouring of that solid keeps this from counting. How much of it would form wasn't calculated. The precursor's carbon has no sink in the model's main runs, so any that stays shuts the face, and limits the growth by assumption. A lack of deposition by the precursor alone, or a window's upper end, is therefore no sign that it's stable. In the other limit, if its carbon can also become graphite with no barrier, which may be too easy, the precursor alone first goes on depositing at 500 °C in rev-vdW-DF2. Only bare C atoms and chains become graphite, so any other fragments can jam the face, and delay that by over 100 K.", "rev-vdW-DF2": 773.0, "r²SCAN+rVV10": 748.0, "optB88-vdW": 798.0}, {"member": "CoSi₂(111)", "note": "None up to 923 K in r²SCAN+rVV10 and RPBE. With shared crowding, none. The cycles already deposit from 748 K in rev-vdW-DF2 (solid Si3N4), 923 K in r²SCAN+rVV10 (solid Si3N4) and 698 K in optB88-vdW (solid Si3N4), and only the favouring of that solid keeps this from counting. How much of it would form wasn't calculated. Any metal from the precursor by itself grows at this compound face's rates, though it would soon cover the face, so such growth may be false. The precursor's carbon has no sink in the model's main runs, so any that stays shuts the face, and limits the growth by assumption. A lack of deposition by the precursor alone, or a window's upper end, is therefore no sign that it's stable. In the other limit, if its carbon can also become graphite with no barrier, which may be too easy, the precursor alone still stops up to 650 °C in rev-vdW-DF2. Other residues, or fragments that don't reach bare C, can still shut the face, so that is no sign of stability either.", "rev-vdW-DF2": 873.0, "optB88-vdW": 798.0}], "agreement": {"margin": 25.0, "all methods": {"on_each_member's_sign": {"agree": 2, "disagree": 0}, "on_each_pair's_order": {"agree": 0, "disagree": 0, "too_close_to_tell": 1}}, "optB88-vdW against rev-vdW-DF2": {"on_each_member's_sign": {"agree": 2, "disagree": 0}, "on_each_pair's_order": {"agree": 0, "disagree": 0, "too_close_to_tell": 1}, "mean_difference": -25.0, "mean_absolute_difference_as_percent_of_the_mean_size": 6.1, "mean_absolute_difference_in_changes_between_members_as_percent_of_their_mean_size": 100.0}}}, {"quantity": "the lowest temperature at which one dose of the precursor by itself leaves a C atom a nm² in broken ligands, in K", "methods_and_checks": ["Our own mean-field simulations of thermal ALD on one face of the film, every 25 °C from 50 to 650 °C, with rate constants from plane-wave DFT: rev-vdW-DF2's structures and vibrations, and each functional's single points. Doses are 10 Pa of the precursor for 2 s and 100 Pa of each co-reactant for 10 s. optB88-vdW is close kin to rev-vdW-DF2, and RPBE has no dispersion, which can give a molecule a false barrier to landing. The model has only the film's own surface and buries free carbon only where a quantity says so, so it can miss the decomposition that ends a real window. It assumes that by-products never return, so that an uphill cycle can run, that a dose of Si or B limits itself, and that just one layer of a compound film can react in a cycle, and mixes freely. It also assumes that H and a co-reactant's own species don't crowd the precursor's, though in DFT's layers they do. Many windows rest on that, so a note gives rev-vdW-DF2's value with shared crowding where it differs. Each cycle has its own list of steps, whose choice can change a carbon-bearing precursor's growth hundreds of times, and decide whether there is any. A full layer can jam, since a step's products need their whole size in it, which can give a false lack of growth. Growth can be very sensitive to those sizes: making one residue 7% smaller cut one cycle's a hundredfold, and giving fragments that differ only in H their own sizes, in place of one, moved some onsets by over 200 K, in several functionals alike. Growth counts as the film's where it's near its composition, the precursor doesn't go on depositing with its residues, and no one foreign solid stays favoured, with over one atom a nm² of its foreign elements on the face, through all the doses (in unlimited growth, the precursor's) of the last cycle, or of most of the last ones where they swing. One usually is after some dose, so a real film may be impure. Growth doesn't count as self-limited where a longer dose of the precursor, or of a co-reactant with Al or Zn, was found to raise the deposit steeply, to several layers. All four functionals put every checked deposition from a halide, a carbonyl or RuO4 too far uphill, by about half of its enthalpy's mean size, so a lack of growth, or etching, may be false even where they agree. This model missed our pass mark against published processes (70% of each outcome right, and temperatures within 50 K, better than guessing their median and 75% in order). So did an earlier version, whose cases guided its changes. It ran at its own doses, on flat faces, and is fitted to no case, but wasn't built blind to any. Growth counted, self-limited or not, at any temperature that the paper tried, unless one foreign solid stayed favoured. The figures are rev-vdW-DF2's. Its new cases are too few for a pass. Of 6 processes that grew the metal, it grew it in 3, but all of those are just old cases with one more dose. In 6 that grew an oxide or a nitride, it grew no metal, but nothing else either. For 7 precursors, its temperatures of decomposition were a mean 219 K from the published ones (42% of the absolute temperature; +162 K with its sign), or 120 K (23%; +40 K) if their carbon can become graphite, against 85 K for guessing their median. Many of the published ones are only upper bounds, and one is disputed. On the old cases, which are no test of the changes, it grew the metal in 19 of the 24 that did (RPBE in 4, and rev-vdW-DF2 in 2 if every adsorbate crowds every other), and wrongly in 3 of the 11 that didn't. It was off by 78 K (16%; +58 K) in 18 lowest reported temperatures of growth, against 47 K for guessing, and by 267 K (50%; +255 K) in 8 of decomposition, or 126 K (24%; +37 K) with graphite, against 86 K. Temperatures outside 50 to 650 °C count as those ends, and without graphite 9 of the 15 precursors didn't decompose below 650 °C. Most of the processes that grew the metal burn the ligands of Ru, Rh or Ir, and none confirms the model's growth from a chloride, or of a silicide or an aluminide. The model also missed our pass mark on published processes for Co, Cu, Ni, Pt, W and four nitrides, with no silicide or aluminide among them. They were listed beforehand, but the model was then changed after runs on closely related cycles, and a few weren't calculated. In rev-vdW-DF2 it grew the metal in 13 of 15 that did (7 if every adsorbate crowds every other, and 4 in RPBE), though two of those were only a Cu precursor's own decomposition. The count stayed at 13 until more of nitrogen's steps were added, which made it 14, but that came after these results had been seen, so the gain is no test. It grew the metal in just 2 of 12 more that had been set aside as poorer tests. It grew a conducting nitride in 2 of 10 that did, and only from 450 °C. Of 28 that gave an oxide, another nitride or nothing, it wrongly grew the conductor in 11 (4 with that crowding), and nothing in 14. With O₂ or O₃ as the only co-reactant, all 12 processes of Co, Cu, Ni and W really gave oxides, but it gave the metal in 7. It was off by a mean 122 K (23% of the absolute temperature; +89 K with its sign) in 11 lowest reported temperatures of growth, most of all on the nitrides, against 79 K for guessing their median. In 11 temperatures of decomposition, many only bounds and none on Cu or Ni, it was off by 264 K (51%; +264 K), or 135 K (26%; +84 K) with graphite, against 66 K. Those figures count as 650 °C the 2 that didn't grow below that, and the 7 that didn't decompose (1 with graphite)."], "members": [{"member": "CoSi(100)", "note": "None up to 923 K in RPBE. Perhaps lower in rev-vdW-DF2, r²SCAN+rVV10 and optB88-vdW. At 650 °C in optB88-vdW the deposit rises in step with the precursor's dose, though the precursor alone deposits almost nothing. That run has only the shared steps, and may crowd the precursor's own O, N or Si differently, so either result may be false. The precursor's carbon has no sink in the model's main runs, so any that stays shuts the face, and limits the growth by assumption. A lack of deposition by the precursor alone, or a window's upper end, is therefore no sign that it's stable. In the other limit, if its carbon can also become graphite with no barrier, which may be too easy, the precursor alone first goes on depositing at 275 °C in rev-vdW-DF2. Only bare C atoms and chains become graphite, so any other fragments can jam the face, and delay that by over 100 K.", "rev-vdW-DF2": 323.0, "r²SCAN+rVV10": 323.0, "optB88-vdW": 323.0}, {"member": "CoSi₂(110)", "note": "None up to 923 K in RPBE. Perhaps lower in rev-vdW-DF2, r²SCAN+rVV10 and optB88-vdW. The precursor's carbon has no sink in the model's main runs, so any that stays shuts the face, and limits the growth by assumption. A lack of deposition by the precursor alone, or a window's upper end, is therefore no sign that it's stable. In the other limit, if its carbon can also become graphite with no barrier, which may be too easy, the precursor alone first goes on depositing at 500 °C in rev-vdW-DF2. Only bare C atoms and chains become graphite, so any other fragments can jam the face, and delay that by over 100 K.", "rev-vdW-DF2": 323.0, "r²SCAN+rVV10": 323.0, "optB88-vdW": 323.0}, {"member": "CoSi₂(111)", "note": "None up to 923 K in RPBE. Perhaps lower in rev-vdW-DF2, r²SCAN+rVV10 and optB88-vdW. Any metal from the precursor by itself grows at this compound face's rates, though it would soon cover the face, so such growth may be false. The precursor's carbon has no sink in the model's main runs, so any that stays shuts the face, and limits the growth by assumption. A lack of deposition by the precursor alone, or a window's upper end, is therefore no sign that it's stable. In the other limit, if its carbon can also become graphite with no barrier, which may be too easy, the precursor alone still stops up to 650 °C in rev-vdW-DF2. Other residues, or fragments that don't reach bare C, can still shut the face, so that is no sign of stability either.", "rev-vdW-DF2": 323.0, "r²SCAN+rVV10": 323.0, "optB88-vdW": 323.0}], "agreement": {"margin": 25.0, "all methods": {"on_each_member's_sign": {"agree": 3, "disagree": 0}, "on_each_pair's_order": {"agree": 0, "disagree": 0, "too_close_to_tell": 3}}, "r²SCAN+rVV10 against rev-vdW-DF2": {"on_each_member's_sign": {"agree": 3, "disagree": 0}, "on_each_pair's_order": {"agree": 0, "disagree": 0, "too_close_to_tell": 3}, "mean_difference": 0.0, "mean_absolute_difference_as_percent_of_the_mean_size": 0.0, "mean_absolute_difference_in_changes_between_members_as_percent_of_their_mean_size": null}, "optB88-vdW against rev-vdW-DF2": {"on_each_member's_sign": {"agree": 3, "disagree": 0}, "on_each_pair's_order": {"agree": 0, "disagree": 0, "too_close_to_tell": 3}, "mean_difference": 0.0, "mean_absolute_difference_as_percent_of_the_mean_size": 0.0, "mean_absolute_difference_in_changes_between_members_as_percent_of_their_mean_size": null}}}, {"quantity": "the lowest temperature at which the precursor by itself goes on depositing if its carbon can also become graphite with no barrier, in K", "methods_and_checks": ["Our own mean-field simulations of thermal ALD on one face of the film, every 25 °C from 50 to 650 °C, with rate constants from plane-wave DFT: rev-vdW-DF2's structures and vibrations, and each functional's single points. Doses are 10 Pa of the precursor for 2 s and 100 Pa of each co-reactant for 10 s. optB88-vdW is close kin to rev-vdW-DF2, and RPBE has no dispersion, which can give a molecule a false barrier to landing. The model has only the film's own surface and buries free carbon only where a quantity says so, so it can miss the decomposition that ends a real window. It assumes that by-products never return, so that an uphill cycle can run, that a dose of Si or B limits itself, and that just one layer of a compound film can react in a cycle, and mixes freely. It also assumes that H and a co-reactant's own species don't crowd the precursor's, though in DFT's layers they do. Many windows rest on that, so a note gives rev-vdW-DF2's value with shared crowding where it differs. Each cycle has its own list of steps, whose choice can change a carbon-bearing precursor's growth hundreds of times, and decide whether there is any. A full layer can jam, since a step's products need their whole size in it, which can give a false lack of growth. Growth can be very sensitive to those sizes: making one residue 7% smaller cut one cycle's a hundredfold, and giving fragments that differ only in H their own sizes, in place of one, moved some onsets by over 200 K, in several functionals alike. Growth counts as the film's where it's near its composition, the precursor doesn't go on depositing with its residues, and no one foreign solid stays favoured, with over one atom a nm² of its foreign elements on the face, through all the doses (in unlimited growth, the precursor's) of the last cycle, or of most of the last ones where they swing. One usually is after some dose, so a real film may be impure. Growth doesn't count as self-limited where a longer dose of the precursor, or of a co-reactant with Al or Zn, was found to raise the deposit steeply, to several layers. All four functionals put every checked deposition from a halide, a carbonyl or RuO4 too far uphill, by about half of its enthalpy's mean size, so a lack of growth, or etching, may be false even where they agree. This model missed our pass mark against published processes (70% of each outcome right, and temperatures within 50 K, better than guessing their median and 75% in order). So did an earlier version, whose cases guided its changes. It ran at its own doses, on flat faces, and is fitted to no case, but wasn't built blind to any. Growth counted, self-limited or not, at any temperature that the paper tried, unless one foreign solid stayed favoured. The figures are rev-vdW-DF2's. Its new cases are too few for a pass. Of 6 processes that grew the metal, it grew it in 3, but all of those are just old cases with one more dose. In 6 that grew an oxide or a nitride, it grew no metal, but nothing else either. For 7 precursors, its temperatures of decomposition were a mean 219 K from the published ones (42% of the absolute temperature; +162 K with its sign), or 120 K (23%; +40 K) if their carbon can become graphite, against 85 K for guessing their median. Many of the published ones are only upper bounds, and one is disputed. On the old cases, which are no test of the changes, it grew the metal in 19 of the 24 that did (RPBE in 4, and rev-vdW-DF2 in 2 if every adsorbate crowds every other), and wrongly in 3 of the 11 that didn't. It was off by 78 K (16%; +58 K) in 18 lowest reported temperatures of growth, against 47 K for guessing, and by 267 K (50%; +255 K) in 8 of decomposition, or 126 K (24%; +37 K) with graphite, against 86 K. Temperatures outside 50 to 650 °C count as those ends, and without graphite 9 of the 15 precursors didn't decompose below 650 °C. Most of the processes that grew the metal burn the ligands of Ru, Rh or Ir, and none confirms the model's growth from a chloride, or of a silicide or an aluminide. The model also missed our pass mark on published processes for Co, Cu, Ni, Pt, W and four nitrides, with no silicide or aluminide among them. They were listed beforehand, but the model was then changed after runs on closely related cycles, and a few weren't calculated. In rev-vdW-DF2 it grew the metal in 13 of 15 that did (7 if every adsorbate crowds every other, and 4 in RPBE), though two of those were only a Cu precursor's own decomposition. The count stayed at 13 until more of nitrogen's steps were added, which made it 14, but that came after these results had been seen, so the gain is no test. It grew the metal in just 2 of 12 more that had been set aside as poorer tests. It grew a conducting nitride in 2 of 10 that did, and only from 450 °C. Of 28 that gave an oxide, another nitride or nothing, it wrongly grew the conductor in 11 (4 with that crowding), and nothing in 14. With O₂ or O₃ as the only co-reactant, all 12 processes of Co, Cu, Ni and W really gave oxides, but it gave the metal in 7. It was off by a mean 122 K (23% of the absolute temperature; +89 K with its sign) in 11 lowest reported temperatures of growth, most of all on the nitrides, against 79 K for guessing their median. In 11 temperatures of decomposition, many only bounds and none on Cu or Ni, it was off by 264 K (51%; +264 K), or 135 K (26%; +84 K) with graphite, against 66 K. Those figures count as 650 °C the 2 that didn't grow below that, and the 7 that didn't decompose (1 with graphite)."], "members": [{"member": "CoSi(100)", "note": "No temperature can be given in RPBE. At 650 °C in optB88-vdW the deposit rises in step with the precursor's dose, though the precursor alone deposits almost nothing. That run has only the shared steps, and may crowd the precursor's own O, N or Si differently, so either result may be false. The precursor's carbon has no sink in the model's main runs, so any that stays shuts the face, and limits the growth by assumption. A lack of deposition by the precursor alone, or a window's upper end, is therefore no sign that it's stable. In the other limit, if its carbon can also become graphite with no barrier, which may be too easy, the precursor alone first goes on depositing at 275 °C in rev-vdW-DF2. Only bare C atoms and chains become graphite, so any other fragments can jam the face, and delay that by over 100 K.", "rev-vdW-DF2": 548.0, "r²SCAN+rVV10": 573.0, "optB88-vdW": 573.0}, {"member": "CoSi₂(110)", "note": "No temperature can be given in RPBE. With shared crowding, none. The precursor's carbon has no sink in the model's main runs, so any that stays shuts the face, and limits the growth by assumption. A lack of deposition by the precursor alone, or a window's upper end, is therefore no sign that it's stable. In the other limit, if its carbon can also become graphite with no barrier, which may be too easy, the precursor alone first goes on depositing at 500 °C in rev-vdW-DF2. Only bare C atoms and chains become graphite, so any other fragments can jam the face, and delay that by over 100 K.", "rev-vdW-DF2": 773.0, "r²SCAN+rVV10": 848.0, "optB88-vdW": 773.0}, {"member": "CoSi₂(111)", "note": "No temperature can be given in rev-vdW-DF2, r²SCAN+rVV10 and RPBE. Any metal from the precursor by itself grows at this compound face's rates, though it would soon cover the face, so such growth may be false. The precursor's carbon has no sink in the model's main runs, so any that stays shuts the face, and limits the growth by assumption. A lack of deposition by the precursor alone, or a window's upper end, is therefore no sign that it's stable. In the other limit, if its carbon can also become graphite with no barrier, which may be too easy, the precursor alone still stops up to 650 °C in rev-vdW-DF2. Other residues, or fragments that don't reach bare C, can still shut the face, so that is no sign of stability either.", "optB88-vdW": 873.0}], "agreement": {"margin": 25.0, "all methods": {"on_each_member's_sign": {"agree": 2, "disagree": 0}, "on_each_pair's_order": {"agree": 1, "disagree": 0}}, "rev-vdW-DF2 against optB88-vdW": {"on_each_member's_sign": {"agree": 2, "disagree": 0}, "on_each_pair's_order": {"agree": 1, "disagree": 0}, "mean_difference": -12.5, "mean_absolute_difference_as_percent_of_the_mean_size": 1.9, "mean_absolute_difference_in_changes_between_members_as_percent_of_their_mean_size": 12.5}, "r²SCAN+rVV10 against optB88-vdW": {"on_each_member's_sign": {"agree": 2, "disagree": 0}, "on_each_pair's_order": {"agree": 1, "disagree": 0}, "mean_difference": 37.5, "mean_absolute_difference_as_percent_of_the_mean_size": 5.6, "mean_absolute_difference_in_changes_between_members_as_percent_of_their_mean_size": 37.5}}}, {"quantity": "the width of the film's window of self-limited growth up to 400 °C, in K (25 for each temperature in it)", "methods_and_checks": ["Our own mean-field simulations of thermal ALD on one face of the film, every 25 °C from 50 to 650 °C, with rate constants from plane-wave DFT: rev-vdW-DF2's structures and vibrations, and each functional's single points. Doses are 10 Pa of the precursor for 2 s and 100 Pa of each co-reactant for 10 s. optB88-vdW is close kin to rev-vdW-DF2, and RPBE has no dispersion, which can give a molecule a false barrier to landing. The model has only the film's own surface and buries free carbon only where a quantity says so, so it can miss the decomposition that ends a real window. It assumes that by-products never return, so that an uphill cycle can run, that a dose of Si or B limits itself, and that just one layer of a compound film can react in a cycle, and mixes freely. It also assumes that H and a co-reactant's own species don't crowd the precursor's, though in DFT's layers they do. Many windows rest on that, so a note gives rev-vdW-DF2's value with shared crowding where it differs. Each cycle has its own list of steps, whose choice can change a carbon-bearing precursor's growth hundreds of times, and decide whether there is any. A full layer can jam, since a step's products need their whole size in it, which can give a false lack of growth. Growth can be very sensitive to those sizes: making one residue 7% smaller cut one cycle's a hundredfold, and giving fragments that differ only in H their own sizes, in place of one, moved some onsets by over 200 K, in several functionals alike. Growth counts as the film's where it's near its composition, the precursor doesn't go on depositing with its residues, and no one foreign solid stays favoured, with over one atom a nm² of its foreign elements on the face, through all the doses (in unlimited growth, the precursor's) of the last cycle, or of most of the last ones where they swing. One usually is after some dose, so a real film may be impure. Growth doesn't count as self-limited where a longer dose of the precursor, or of a co-reactant with Al or Zn, was found to raise the deposit steeply, to several layers. All four functionals put every checked deposition from a halide, a carbonyl or RuO4 too far uphill, by about half of its enthalpy's mean size, so a lack of growth, or etching, may be false even where they agree. This model missed our pass mark against published processes (70% of each outcome right, and temperatures within 50 K, better than guessing their median and 75% in order). So did an earlier version, whose cases guided its changes. It ran at its own doses, on flat faces, and is fitted to no case, but wasn't built blind to any. Growth counted, self-limited or not, at any temperature that the paper tried, unless one foreign solid stayed favoured. The figures are rev-vdW-DF2's. Its new cases are too few for a pass. Of 6 processes that grew the metal, it grew it in 3, but all of those are just old cases with one more dose. In 6 that grew an oxide or a nitride, it grew no metal, but nothing else either. For 7 precursors, its temperatures of decomposition were a mean 219 K from the published ones (42% of the absolute temperature; +162 K with its sign), or 120 K (23%; +40 K) if their carbon can become graphite, against 85 K for guessing their median. Many of the published ones are only upper bounds, and one is disputed. On the old cases, which are no test of the changes, it grew the metal in 19 of the 24 that did (RPBE in 4, and rev-vdW-DF2 in 2 if every adsorbate crowds every other), and wrongly in 3 of the 11 that didn't. It was off by 78 K (16%; +58 K) in 18 lowest reported temperatures of growth, against 47 K for guessing, and by 267 K (50%; +255 K) in 8 of decomposition, or 126 K (24%; +37 K) with graphite, against 86 K. Temperatures outside 50 to 650 °C count as those ends, and without graphite 9 of the 15 precursors didn't decompose below 650 °C. Most of the processes that grew the metal burn the ligands of Ru, Rh or Ir, and none confirms the model's growth from a chloride, or of a silicide or an aluminide. The model also missed our pass mark on published processes for Co, Cu, Ni, Pt, W and four nitrides, with no silicide or aluminide among them. They were listed beforehand, but the model was then changed after runs on closely related cycles, and a few weren't calculated. In rev-vdW-DF2 it grew the metal in 13 of 15 that did (7 if every adsorbate crowds every other, and 4 in RPBE), though two of those were only a Cu precursor's own decomposition. The count stayed at 13 until more of nitrogen's steps were added, which made it 14, but that came after these results had been seen, so the gain is no test. It grew the metal in just 2 of 12 more that had been set aside as poorer tests. It grew a conducting nitride in 2 of 10 that did, and only from 450 °C. Of 28 that gave an oxide, another nitride or nothing, it wrongly grew the conductor in 11 (4 with that crowding), and nothing in 14. With O₂ or O₃ as the only co-reactant, all 12 processes of Co, Cu, Ni and W really gave oxides, but it gave the metal in 7. It was off by a mean 122 K (23% of the absolute temperature; +89 K with its sign) in 11 lowest reported temperatures of growth, most of all on the nitrides, against 79 K for guessing their median. In 11 temperatures of decomposition, many only bounds and none on Cu or Ni, it was off by 264 K (51%; +264 K), or 135 K (26%; +84 K) with graphite, against 66 K. Those figures count as 650 °C the 2 that didn't grow below that, and the 7 that didn't decompose (1 with graphite)."], "members": [{"member": "CoSi(100)", "note": "At 650 °C in optB88-vdW the deposit rises in step with the precursor's dose, though the precursor alone deposits almost nothing. That run has only the shared steps, and may crowd the precursor's own O, N or Si differently, so either result may be false. The precursor's carbon has no sink in the model's main runs, so any that stays shuts the face, and limits the growth by assumption. A lack of deposition by the precursor alone, or a window's upper end, is therefore no sign that it's stable. In the other limit, if its carbon can also become graphite with no barrier, which may be too easy, the precursor alone first goes on depositing at 275 °C in rev-vdW-DF2. Only bare C atoms and chains become graphite, so any other fragments can jam the face, and delay that by over 100 K. Growth counts as self-limited at 575 to 625 °C in optB88-vdW, but may not be saturated, since at up to 100 K less the deposit rises steeply with a longer dose.", "rev-vdW-DF2": 0.0, "r²SCAN+rVV10": 0.0, "optB88-vdW": 0.0, "RPBE": 0.0}, {"member": "CoSi₂(110)", "note": "The precursor's carbon has no sink in the model's main runs, so any that stays shuts the face, and limits the growth by assumption. A lack of deposition by the precursor alone, or a window's upper end, is therefore no sign that it's stable. In the other limit, if its carbon can also become graphite with no barrier, which may be too easy, the precursor alone first goes on depositing at 500 °C in rev-vdW-DF2. Only bare C atoms and chains become graphite, so any other fragments can jam the face, and delay that by over 100 K.", "rev-vdW-DF2": 0.0, "r²SCAN+rVV10": 0.0, "optB88-vdW": 0.0, "RPBE": 0.0}, {"member": "CoSi₂(111)", "note": "Any metal from the precursor by itself grows at this compound face's rates, though it would soon cover the face, so such growth may be false. The precursor's carbon has no sink in the model's main runs, so any that stays shuts the face, and limits the growth by assumption. A lack of deposition by the precursor alone, or a window's upper end, is therefore no sign that it's stable. In the other limit, if its carbon can also become graphite with no barrier, which may be too easy, the precursor alone still stops up to 650 °C in rev-vdW-DF2. Other residues, or fragments that don't reach bare C, can still shut the face, so that is no sign of stability either.", "rev-vdW-DF2": 0.0, "r²SCAN+rVV10": 0.0, "optB88-vdW": 0.0, "RPBE": 0.0}], "agreement": {"margin": 25.0, "all methods but RPBE": {"on_each_member's_sign": {"agree": 0, "disagree": 0, "too_close_to_tell": 3}, "on_each_pair's_order": {"agree": 0, "disagree": 0, "too_close_to_tell": 3}}, "all methods": {"on_each_member's_sign": {"agree": 0, "disagree": 0, "too_close_to_tell": 3}, "on_each_pair's_order": {"agree": 0, "disagree": 0, "too_close_to_tell": 3}}, "r²SCAN+rVV10 against rev-vdW-DF2": {"on_each_member's_sign": {"agree": 0, "disagree": 0, "too_close_to_tell": 3}, "on_each_pair's_order": {"agree": 0, "disagree": 0, "too_close_to_tell": 3}, "mean_difference": 0.0, "mean_absolute_difference_as_percent_of_the_mean_size": null, "mean_absolute_difference_in_changes_between_members_as_percent_of_their_mean_size": null}, "optB88-vdW against rev-vdW-DF2": {"on_each_member's_sign": {"agree": 0, "disagree": 0, "too_close_to_tell": 3}, "on_each_pair's_order": {"agree": 0, "disagree": 0, "too_close_to_tell": 3}, "mean_difference": 0.0, "mean_absolute_difference_as_percent_of_the_mean_size": null, "mean_absolute_difference_in_changes_between_members_as_percent_of_their_mean_size": null}, "RPBE against rev-vdW-DF2": {"on_each_member's_sign": {"agree": 0, "disagree": 0, "too_close_to_tell": 3}, "on_each_pair's_order": {"agree": 0, "disagree": 0, "too_close_to_tell": 3}, "mean_difference": 0.0, "mean_absolute_difference_as_percent_of_the_mean_size": null, "mean_absolute_difference_in_changes_between_members_as_percent_of_their_mean_size": null}}}]}